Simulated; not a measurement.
{"property": "segregation of a dopant, solute or vacancy to a planar fault", "host": "RhAl", "host_structure": "B2", "fault": "antiphase boundary on (1 1 0), with a shift of 1/2[1 -1 1]", "guest": "Sc on a site of Rh", "series": ["Guests on sites of Rh at the antiphase boundary on (1 1 0), with a shift of 1/2[1 -1 1] in B2 RhAl"], "definition": "A segregation energy is that of the cell with the guest at a site, less that with it at the reference, 11.6 Å from the fault's middle. A negative one means that the fault binds the guest. As the clean fault relaxed, its two sides moved 0.8 Å sideways from the ideal structure's.", "method": "r²SCAN, with plane waves and PAW, in a fixed periodic cell of 132 sites, in which the faults lie 23 Å apart and the guest 8.4 Å from its images. The learned potential PET-MAD, which knows no charge, relaxed 15 starts, with the guest or its neighbours pushed off each site. r²SCAN relaxed every atom, from each ideal site, keeping each start's symmetry. The plane waves faded out smoothly about a cutoff of 450 eV, with Gaussian smearing of 0.2 eV, and energies are taken to zero width. It was relaxed on 3×3×1 k-points, and its energy is on 9×8×2. The DFT code's search for lower electronic states ran on each final structure, on the coarser mesh, and included magnetic ones. PBEsol and RPBE repeated the main sites as single points on r²SCAN's structures, at 360 and 360 eV. The structures were scaled by 0.998 for PBEsol and 1.014 for RPBE, which brings the pure host to that functional's own volume. There is no spin–orbit coupling, and no vibration or temperature. Neighbours are listed out to 3.15 Å, or to 1.22 times the nearest one's distance if that is more.", "known_errors": "These segregation energies haven't been checked against measurements. Wider or longer cells, or denser k-meshes, moved the energies of ten substitutional solutes in nonmagnetic elemental metals by 0.005 eV (5%) on average, and at most by 0.02. Larger cells weren't tried in compounds. A search with three times the starts and no symmetry changed one of 13 cases drawn at random, none of them an interstitial, by over 0.01 eV. That was Ni in TiN, by 0.06, which can leave its site in several directions. A metal's expansion is an estimate, corrected by the finer mesh's stress and a guessed stiffness, and can differ by 0.05 Å from its relaxed structure's.", "segregation_energy_on_the_site_nearest_the_fault's_middle_eV": {"r2SCAN": -1.142, "PBEsol": -1.069, "RPBE": -0.982}, "agreement": "The methods agree on the sign. They span 0.16, or 15% of their mean size.", "sites": [{"height_ang": 1.15, "segregation_energy_eV": {"r2SCAN": -1.142, "PBEsol": -1.069, "RPBE": -0.982}, "r2SCAN": {"without_the_guest": {"neighbours_ang": "2 Al at 2.518, 1 Al at 2.560, 2 Al at 2.568, 2 Al at 2.594, 1 Rh at 2.924, 2 Rh at 2.979, 2 Rh at 2.995, 1 Rh at 3.028", "bader_charge_e": -2.16}, "neighbours_ang": "2 Al at 2.721, 1 Al at 2.732, 2 Rh at 2.732, 2 Al at 2.817, 2 Al at 2.830, 2 Rh at 2.893, 1 Rh at 3.016, 1 Rh at 3.090", "move_off_the_site_ang": 0.25, "bader_charge_e": 1.45, "segregation_on_the_coarser_mesh_eV": -1.185}}, {"height_ang": 3.26, "segregation_energy_eV": {"r2SCAN": -0.267, "PBEsol": -0.235, "RPBE": -0.223}, "r2SCAN": {"without_the_guest": {"neighbours_ang": "2 Al at 2.539, 4 Al at 2.580, 2 Al at 2.648, 1 Rh at 2.924, 1 Rh at 2.955, 1 Rh at 2.972, 2 Rh at 2.979, 1 Rh at 3.028", "bader_charge_e": -2.08}, "neighbours_ang": "2 Al at 2.718, 1 Rh at 2.727, 2 Al at 2.737, 2 Al at 2.750, 2 Al at 2.763, 1 Rh at 2.876, 1 Rh at 2.918, 1 Rh at 2.923, 1 Rh at 3.020, 1 Rh at 3.031", "move_off_the_site_ang": 0.14, "bader_charge_e": 1.39, "segregation_on_the_coarser_mesh_eV": -0.286}}, {"height_ang": 5.34, "segregation_energy_eV": {"r2SCAN": -0.103}, "r2SCAN": {"without_the_guest": {"neighbours_ang": "2 Al at 2.559, 4 Al at 2.580, 2 Al at 2.621, 1 Rh at 2.955, 2 Rh at 2.971, 3 Rh at 2.978", "bader_charge_e": -2.09}, "neighbours_ang": "2 Al at 2.710, 2 Al at 2.718, 4 Al at 2.734, 1 Rh at 2.856, 1 Rh at 2.895, 2 Rh at 2.925, 1 Rh at 2.983, 1 Rh at 2.989", "move_off_the_site_ang": 0.06, "bader_charge_e": 1.37, "segregation_on_the_coarser_mesh_eV": -0.128}}, {"height_ang": 9.54, "segregation_energy_eV": {"r2SCAN": -0.018}, "r2SCAN": {"without_the_guest": {"neighbours_ang": "6 Al at 2.579, 2 Al at 2.587, 3 Rh at 2.974, 3 Rh at 2.979", "bader_charge_e": -2.13}, "neighbours_ang": "4 Al at 2.710, 4 Al at 2.722, 4 Rh at 2.932, 2 Rh at 2.947", "move_off_the_site_ang": 0.01, "bader_charge_e": 1.36, "segregation_on_the_coarser_mesh_eV": -0.015}}, {"height_ang": 11.64, "role": "the reference", "stands_at_eV": 0.0, "r2SCAN": {"without_the_guest": {"neighbours_ang": "8 Al at 2.580, 6 Rh at 2.978", "bader_charge_e": -2.14}, "neighbours_ang": "4 Al at 2.710, 4 Al at 2.721, 2 Rh at 2.932, 4 Rh at 2.941", "move_off_the_site_ang": 0.0, "bader_charge_e": 1.36}}], "relaxation_volume_at_the_reference_from_the_cell's_pressure_r2SCAN_ang3": 9.7, "clean_fault_r2SCAN": {"energy_mJ_per_m2": 744, "expansion_along_the_normal_ang": 0.2, "volume_for_each_site_ang3": 13.33}, "perfect_crystal_r2SCAN": {"space_group": "Pm-3m (221)", "unstrained_cell_to_which_the_indices_refer": {"a_ang": 2.979, "b_ang": 2.979, "c_ang": 2.979, "alpha": 90.0, "beta": 90.0, "gamma": 90.0}, "bulk_modulus_at_fixed_shape_and_sites_GPa": 213}, "structures_r2SCAN": {"about": "The atoms are those nearest the guest, in Å from it, with z along the fault's normal.", "cell_ang": [[0.0, 8.425, 0.0], [-8.936, 0.0, 0.0], [-1.489, 0.828, 23.366]], "at_a_height_of_1.15_ang": ["Sc 0.000 0.000 0.000", "Al -1.633 -2.171 0.144", "Al 1.635 -2.172 0.145", "Rh -1.484 -0.842 -2.133", "Al -0.004 1.331 -2.386", "Rh 1.484 -0.845 -2.133", "Al -1.540 0.043 2.358", "Al 1.542 0.043 2.358", "Al -1.600 2.326 0.169", "Al 1.603 2.326 0.170", "Rh 2.879 0.109 0.246", "Rh -2.881 0.109 0.248", "Rh 0.001 -2.010 2.249", "Rh 0.001 2.101 2.267", "Al -0.003 -2.949 -2.071", "Al 2.965 1.237 -2.080", "Al -2.971 1.238 -2.081", "Rh 0.001 -4.113 0.227", "Rh 1.483 3.337 -2.180", "Rh -1.487 3.339 -2.182", "Al -0.001 -0.828 -4.221", "Rh -2.988 -2.065 2.340", "Rh 2.991 -2.064 2.340", "Rh -2.988 2.139 2.338", "Rh 2.991 2.140 2.338", "Rh 0.001 0.028 4.413", "Al 3.005 -2.994 -2.107", "Al -3.011 -2.993 -2.107", "Rh 1.517 1.282 -4.321", "Rh -1.523 1.281 -4.321"], "at_the_reference": ["Sc 0.000 0.000 0.000", "Al -1.567 2.211 0.000", "Al -1.567 -2.211 0.000", "Al 1.567 2.211 0.000", "Al 1.567 -2.211 0.000", "Al -1.566 0.000 2.225", "Al -1.565 0.000 -2.225", "Al 1.565 0.000 2.225", "Al 1.566 0.000 -2.225", "Rh 2.932 0.000 -0.001", "Rh -2.932 0.000 0.001", "Rh 0.001 2.078 -2.082", "Rh 0.001 -2.078 -2.081", "Rh -0.001 2.078 2.081", "Rh -0.001 -2.078 2.082", "Rh 0.000 4.213 0.000", "Rh 0.000 0.000 -4.229", "Rh 0.000 0.000 4.229", "Rh 2.988 2.113 2.122", "Rh -2.988 2.112 -2.122", "Rh 2.988 -2.112 2.122", "Rh -2.988 -2.113 -2.122", "Rh -2.990 2.113 2.123", "Rh -2.990 -2.113 2.123", "Rh 2.990 2.113 -2.123", "Rh 2.990 -2.113 -2.123"]}, "run_times": ["r²SCAN relaxation of the perfect crystal, in the DFT code (2 atoms): 13 s on 8 vCPUs (AMD EPYC).", "a search of a boundary's structures on the learned potential PET-MAD (22 atoms): 45 s on 16 vCPUs (AMD EPYC).", "r²SCAN relaxation of a fault, with single points of it and of the perfect crystal, in the DFT code (22 atoms): 514 s on 16 vCPUs (AMD EPYC).", "a search of a guest's sites and forms on the learned potential PET-MAD (132 atoms): 58 s on 16 vCPUs (AMD EPYC).", "r²SCAN runs of the wide cell without a guest, in the DFT code, 2 runs (132 atoms): 268 to 329 s each on 16 vCPUs (AMD EPYC).", "r²SCAN relaxation and single point of a guest at one site, in the DFT code, 5 runs (132 atoms): 958 to 3,197 s each on 16 vCPUs (AMD EPYC, Intel Xeon).", "PBEsol search for the perfect crystal's volume, in the DFT code (2 atoms): 5 s on 8 vCPUs (AMD EPYC).", "PBEsol single points on r²SCAN's structures, in the DFT code, 3 runs (132 atoms): 556 to 1,476 s each on 16 vCPUs (Intel Xeon).", "RPBE search for the perfect crystal's volume, in the DFT code (2 atoms): 7 s on 8 vCPUs (AMD EPYC).", "RPBE single points on r²SCAN's structures, in the DFT code, 3 runs (132 atoms): 694 to 1,086 s each on 16 vCPUs (AMD EPYC 9755, Intel Xeon)."]}